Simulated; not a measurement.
{"material": "I4₁/amd TiO₂(112) on Pnma Sb₂S₃(100)", "family": "junctions of semiconductors and insulators", "design": {"substrate": "Sb2S3", "film": "TiO2 I4_1/amd", "fit": 1}, "method": "One abrupt interface between two stoichiometric slabs in vacuum, at 0 K, with the film strained to the substrate. Indices are on the axes of each space group's standard setting. Each crystal was relaxed beforehand in r²SCAN+rVV10 in VASP. The learned potential PET-MAD ranked its faces and endings, and with D3 chose the arrangement, and but for magnetic metals and some other magnets set the film's thinning and inner displacements and each slab's far face, which DFT holds as they are. r²SCAN+rVV10 in our DFT code (PAW, 480 eV, dipole correction) relaxed up to 6 Å on each side of the interface, and the same atoms of each slab alone, for up to three pairs of endings. The values are those of the pair with the highest work of separation less the cost of its two cuts, which is the potential's less what the bare slabs gain in DFT. Band edges are those of the unstrained bulk crystals in HSE06, plus any spin–orbit shift from r²SCAN in VASP, lined up by the atoms' potentials in each slab's middle, and followed to the interface along any field there.", "check_against_measurements": {"summary": "The valence offsets were compared with published measurements on 103 pairs, whatever face was measured, and the conduction offsets on 40, many of them derived from measured gaps. They were 0.91 and 0.93 eV off (root mean square). Half of the valence offsets were within 0.38 eV, but 19 missed by over 1 eV, and the worst by 3.9 eV. Sorted afterwards, those with a face that is said to be made neutral by a partly filled plane, or with a warning of a field, did no better than predicting no change, and those with a gap of over 6 eV were about 1.2 eV off. The work and the dipole are unchecked. About a fifth of the library was added after this comparison: most of its magnets, ordered alloys and semimetals, every crystal of over 24 atoms, and those with Pr, Nd or a noble gas.", "properties": {"valence offset": {"bar": "missed, with a mean error in a change of 0.92 eV, against a bar of 0.35 and 1.76 for predicting no change", "least_change_taken_as_resolved": "0.95 eV"}, "conduction offset": {"bar": "missed, with a mean error in a change of 0.70 eV, against a bar of 0.35 and 1.42 for predicting no change", "least_change_taken_as_resolved": "0.95 eV"}}}, "known_limit": "Our DFT code often warns that a k-mesh, which is shifted off Γ, lacks the crystal's symmetry. For 107 bulk crystals with that warning, the HSE06 gaps were within 0.1 eV of VASP's. Its effect on the slabs is untested.", "warnings": ["Nothing tests how far the two crystals would react in time, or whether this interface could be grown. Other faces, endings or oxygen contents can give very different values."], "substrate": {"formula": "Sb2S3", "space_group": "Pnma", "lattice_lengths_A": [11.443, 3.839, 11.22], "face": "(100)", "cells_in_the_ending": 1, "outer_planes_before_relaxing": "S, SbS at 0.8 Å, SbS at 1.9 Å, SbS at 2.8 Å", "on_the_relaxed_bare_face": "each element's outermost atom lies at a depth of 0.0 Å for S and 0.7 Å for Sb", "hse06_gap_eV": 1.78, "r2scan_rvv10_gap_without_spin_orbit_coupling_eV": 1.47, "spin_orbit_coupling_included": true, "bare_ionisation_energy_eV": 5.79, "bare_electron_affinity_eV": 4.0}, "film": {"formula": "TiO2", "space_group": "I4_1/amd", "lattice_lengths_A": [3.785, 3.785, 9.516], "face": "(112)", "cells_in_the_ending": 1, "outer_planes_before_relaxing": "O₂, Ti₂ at 1.0 Å, O₂ at 1.9 Å, O₂ at 2.3 Å", "on_the_relaxed_bare_face": "each element's outermost atom lies at a depth of 0.0 Å for O and 1.0 Å for Ti", "note": "The lattice lengths are the unstrained crystal's, and the bare levels the strained film's.", "hse06_gap_eV": 3.59, "r2scan_rvv10_gap_without_spin_orbit_coupling_eV": 2.48, "spin_orbit_coupling_included": false, "bare_ionisation_energy_eV": 8.79, "bare_electron_affinity_eV": 5.19}, "fit": "3 cells of TiO₂(112) on 2 of Sb₂S₃(100), with [3-1-1] along [010], in 86.1 Å² and 224 atoms; the film is strained by +0.8% and −2.5% in the plane and +0.9% along its normal", "values": {"valence_offset_eV": -2.62, "conduction_offset_eV": -0.81, "work_of_separation_J_per_m2": 0.24, "shortest_distance_across_A": 2.52, "interface_dipole_eV": 0.38, "alignment": "staggered (type II), with the lower conduction edge in TiO₂ and the higher valence edge in Sb₂S₃"}, "standard_errors": {}, "definitions": {"valence_offset_eV": "The film's valence edge less the substrate's.", "conduction_offset_eV": "The film's conduction edge less the substrate's.", "work_of_separation_J_per_m2": "The energy to part the interface into two relaxed slabs, with the film still strained.", "shortest_distance_across_A": "The shortest distance between an atom of the substrate and one of the film.", "interface_dipole_eV": "How far joining raises the film's levels against the substrate's, from where a common vacuum level puts them."}, "search": ["the learned potential PET-MAD, with D3's dispersion, relaxed 32 placings, and has a work of separation of 0.26 J/m² for this one", "Sb₂S₃ ends, before relaxing and in one cell of its face, in S, SbS at 0.8 Å, SbS at 1.9 Å, SbS at 2.8 Å", "TiO₂ ends, before relaxing and in one cell of its face, in O₂, Ti₂ at 1.0 Å, O₂ at 1.9 Å, O₂ at 2.3 Å"], "other_endings": [], "bonding": "shortest distance across 2.52 Å (O–Sb, the film's atom first); contacts within 1.17 times their covalent radii and 0.7 Å of both atoms' shortest: Ti–S 2.3 per nm² at 2.94–3.01 Å", "structure": {"cell_A": [[-7.678, 0.0, 0.0], [-3.839, -11.22, 0.0], [0.0, 0.0, 56.0]], "symbols": "S Sb S S Sb Sb S S Sb S S Sb S S Sb Sb S S Sb S S Sb S S Sb Sb S S Sb S S Sb S S Sb Sb S S Sb S S Sb S S Sb Sb S S Sb S S Sb S S Sb Sb S S Sb S S Sb S S Sb Sb S S Sb S S Sb S S Sb Sb S S Sb S O O Ti Ti O O O O Ti Ti O O O O Ti Ti O O O O Ti Ti O O O O Ti Ti O O O O Ti Ti O O O O Ti Ti O O O O Ti Ti O O O O Ti Ti O O O O Ti Ti O O O O Ti Ti O O O O Ti Ti O O O O Ti Ti O O O O Ti Ti O O O O Ti Ti O O O O Ti Ti O O O O Ti Ti O O O O Ti Ti O O O O Ti Ti O O O O Ti Ti O O O O Ti Ti O O O O Ti Ti O O O O Ti Ti O O O O Ti Ti O O", "substrate_atoms": 80, "positions_from_the_learned_potential_A": [[-6.73, -9.14, 6.94], [-4.81, -10.79, 7.63], [-4.81, -6.27, 7.68], [-6.72, -1.45, 8.76], [-6.73, -7.39, 8.87], [-4.8, -3.62, 9.62], [-4.8, -9.91, 9.9], [-6.72, -4.97, 10.65], [-6.73, -0.42, 10.99], [-4.8, -2.2, 11.67], [-6.72, -7.75, 12.67], [-4.8, -6.0, 13.32], [-4.8, -10.54, 13.6], [-6.72, -4.24, 14.44], [-6.72, -9.27, 14.69], [-4.8, -1.95, 15.34], [-4.8, -6.98, 15.59], [-6.72, -0.68, 16.44], [-6.72, -5.22, 16.71], [-4.8, -3.47, 17.36], [-6.72, -9.08, 18.39], [-4.8, -10.83, 19.04], [-4.8, -6.29, 19.32], [-6.72, -1.37, 20.17], [-6.72, -7.56, 20.41], [-4.8, -3.66, 21.07], [-4.8, -9.85, 21.31], [-6.72, -4.93, 22.16], [-6.72, -0.39, 22.43], [-4.8, -2.14, 23.08], [-6.73, -7.77, 24.08], [-4.81, -5.89, 24.89], [-4.78, -10.54, 25.04], [-6.7, -4.32, 26.0], [-6.7, -9.08, 26.16], [-4.79, -1.44, 26.55], [-4.8, -7.18, 27.01], [-6.71, -0.64, 27.94], [-6.74, -5.02, 28.43], [-4.72, -3.6, 29.01], [-10.57, -9.14, 6.94], [-8.65, -10.79, 7.63], [-8.65, -6.27, 7.68], [-2.88, -1.45, 8.76], [-2.89, -7.39, 8.87], [-8.64, -3.62, 9.62], [-8.64, -9.91, 9.9], [-2.88, -4.97, 10.65], [-2.89, -0.42, 10.99], [-0.97, -2.2, 11.67], [-2.88, -7.75, 12.67], [-8.64, -6.0, 13.32], [-8.64, -10.54, 13.6], [-2.88, -4.24, 14.44], [-10.56, -9.27, 14.69], [-0.96, -1.95, 15.34], [-8.64, -6.98, 15.59], [-2.88, -0.68, 16.44], [-2.88, -5.22, 16.71], [-8.64, -3.47, 17.36], [-10.56, -9.08, 18.39], [-8.64, -10.83, 19.04], [-8.64, -6.29, 19.32], [-2.88, -1.37, 20.17], [-2.88, -7.56, 20.41], [-8.64, -3.66, 21.07], [-8.64, -9.85, 21.31], [-2.88, -4.93, 22.16], [-2.88, -0.39, 22.43], [-0.96, -2.14, 23.08], [-2.86, -7.76, 24.1], [-8.63, -5.98, 24.83], [-8.63, -10.58, 25.06], [-2.9, -4.31, 25.93], [-10.55, -9.03, 26.19], [-0.94, -1.47, 26.53], [-8.62, -7.19, 26.99], [-2.85, -0.6, 27.88], [-2.84, -5.15, 28.28], [-8.71, -3.44, 28.85], [-9.33, -10.61, 49.06], [-8.25, -7.92, 49.06], [-6.64, -7.86, 48.09], [-9.24, -9.03, 48.04], [-10.73, -10.19, 47.05], [-7.81, -9.28, 47.03], [-2.54, -0.32, 46.81], [-5.38, -8.79, 46.83], [-3.75, -1.46, 45.79], [-6.54, -9.92, 45.74], [-7.82, -11.11, 44.79], [-4.94, -10.15, 44.77], [-7.29, -8.73, 44.4], [-10.19, -9.66, 44.42], [-8.52, -9.94, 43.45], [-7.56, -7.06, 43.41], [-8.77, -8.3, 42.45], [-5.91, -7.33, 42.43], [-4.47, -9.66, 42.06], [-7.33, -10.63, 42.08], [-5.68, -10.91, 41.09], [-4.72, -0.55, 41.06], [-5.93, -9.28, 40.09], [-3.07, -0.82, 40.07], [-9.31, -10.63, 39.7], [-8.33, -7.86, 39.72], [-6.68, -8.14, 38.74], [-9.56, -9.0, 38.7], [-6.93, -6.51, 37.74], [-7.91, -9.27, 37.72], [-2.62, -0.38, 37.35], [-5.49, -8.83, 37.37], [-3.83, -1.63, 36.38], [-6.72, -9.97, 36.34], [-7.97, -11.17, 35.41], [-5.05, -10.26, 35.37], [-7.41, -8.79, 34.99], [-10.31, -9.74, 35.02], [-8.7, -9.98, 34.08], [-7.65, -7.2, 33.99], [-8.83, -8.39, 32.94], [-6.05, -7.33, 32.91], [-4.56, -9.71, 32.76], [-7.42, -10.66, 32.82], [-6.03, -10.92, 31.76], [-4.83, -0.81, 31.75], [-5.94, -9.34, 30.72], [-3.24, -0.77, 30.76], [-5.49, -6.87, 49.06], [-4.41, -4.18, 49.06], [-2.8, -4.12, 48.09], [-5.4, -5.29, 48.04], [-6.89, -6.45, 47.05], [-3.97, -5.54, 47.03], [-10.21, -7.8, 46.81], [-9.22, -5.05, 46.83], [-3.75, -8.94, 45.79], [-2.7, -6.18, 45.74], [-3.98, -7.37, 44.79], [-8.78, -6.41, 44.77], [-3.45, -4.99, 44.4], [-6.35, -5.92, 44.42], [-4.68, -6.19, 43.45], [-3.73, -3.32, 43.41], [-4.94, -4.56, 42.45], [-2.08, -3.59, 42.43], [-8.31, -5.92, 42.06], [-3.49, -6.89, 42.08], [-9.52, -7.17, 41.09], [-4.72, -8.03, 41.06], [-2.09, -5.54, 40.09], [-3.07, -8.3, 40.07], [-5.47, -6.89, 39.7], [-4.49, -4.12, 39.72], [-2.84, -4.4, 38.74], [-5.72, -5.26, 38.7], [-3.09, -2.77, 37.74], [-4.07, -5.53, 37.72], [-10.3, -7.86, 37.35], [-9.32, -5.09, 37.37], [-3.83, -9.11, 36.38], [-2.88, -6.23, 36.34], [-4.12, -7.43, 35.4], [-8.88, -6.53, 35.38], [-3.56, -5.06, 34.98], [-6.46, -6.01, 35.01], [-4.86, -6.25, 34.06], [-3.79, -3.48, 34.01], [-4.98, -4.64, 32.98], [-2.18, -3.61, 32.9], [-8.45, -5.95, 32.81], [-3.6, -6.94, 32.79], [-9.85, -7.22, 31.78], [-4.82, -8.32, 31.7], [-2.02, -5.68, 30.69], [-3.21, -8.25, 30.71], [-1.65, -3.13, 49.06], [-0.57, -0.44, 49.06], [-6.64, -0.38, 48.09], [-1.56, -1.55, 48.04], [-3.06, -2.71, 47.05], [-7.81, -1.8, 47.03], [-6.37, -4.06, 46.81], [-5.38, -1.31, 46.83], [-7.59, -5.2, 45.79], [-6.54, -2.44, 45.74], [-7.82, -3.63, 44.79], [-4.94, -2.67, 44.77], [-7.29, -1.25, 44.4], [-2.52, -2.18, 44.42], [-0.84, -2.45, 43.45], [-3.73, -10.8, 43.41], [-1.1, -0.82, 42.45], [-9.75, -11.07, 42.43], [-4.47, -2.18, 42.06], [-7.33, -3.15, 42.08], [-5.68, -3.43, 41.09], [-8.56, -4.29, 41.06], [-5.93, -1.8, 40.09], [-6.91, -4.56, 40.07], [-1.63, -3.15, 39.7], [-0.65, -0.38, 39.72], [-6.68, -0.66, 38.74], [-1.88, -1.52, 38.7], [-10.77, -10.25, 37.74], [-7.91, -1.79, 37.72], [-6.46, -4.12, 37.35], [-5.49, -1.35, 37.37], [-7.67, -5.37, 36.38], [-6.72, -2.49, 36.34], [-7.94, -3.7, 35.38], [-5.03, -2.78, 35.37], [-7.4, -1.33, 34.97], [-2.6, -2.26, 35.0], [-1.0, -2.53, 34.02], [-3.83, -10.96, 34.0], [-1.15, -0.9, 32.94], [-9.88, -11.07, 32.96], [-4.54, -2.26, 32.74], [-7.42, -3.21, 32.72], [-5.93, -3.43, 31.73], [-8.61, -4.58, 31.69], [-6.05, -1.78, 30.84], [-6.91, -4.74, 30.85]], "relaxed_positions_A": [[-6.73, -9.14, 6.94], [-4.81, -10.79, 7.63], [-4.81, -6.27, 7.68], [-6.72, -1.45, 8.76], [-6.73, -7.39, 8.87], [-4.8, -3.62, 9.62], [-4.8, -9.91, 9.9], [-6.72, -4.97, 10.65], [-6.73, -0.42, 10.99], [-4.8, -2.2, 11.67], [-6.72, -7.75, 12.67], [-4.8, -6.0, 13.32], [-4.8, -10.54, 13.6], [-6.72, -4.24, 14.44], [-6.72, -9.27, 14.69], [-4.8, -1.95, 15.34], [-4.8, -6.98, 15.59], [-6.72, -0.68, 16.44], [-6.72, -5.22, 16.71], [-4.8, -3.47, 17.36], [-6.72, -9.08, 18.39], [-4.8, -10.83, 19.04], [-4.8, -6.29, 19.32], [-6.72, -1.37, 20.17], [-6.72, -7.56, 20.41], [-4.8, -3.66, 21.07], [-4.8, -9.85, 21.31], [-6.72, -4.93, 22.16], [-6.72, -0.39, 22.43], [-4.8, -2.14, 23.08], [-6.74, -7.75, 24.07], [-4.81, -5.87, 24.85], [-4.8, -10.53, 25.06], [-6.71, -4.29, 25.98], [-6.71, -9.07, 26.15], [-4.83, -1.41, 26.58], [-4.81, -7.13, 26.99], [-6.74, -0.57, 27.99], [-6.75, -5.02, 28.37], [-4.75, -3.58, 29.02], [-10.57, -9.14, 6.94], [-8.65, -10.79, 7.63], [-8.65, -6.27, 7.68], [-2.88, -1.45, 8.76], [-2.89, -7.39, 8.87], [-8.64, -3.62, 9.62], [-8.64, -9.91, 9.9], [-2.88, -4.97, 10.65], [-2.89, -0.42, 10.99], [-0.97, -2.2, 11.67], [-2.88, -7.75, 12.67], [-8.64, -6.0, 13.32], [-8.64, -10.54, 13.6], [-2.88, -4.24, 14.44], [-10.56, -9.27, 14.69], [-0.96, -1.95, 15.34], [-8.64, -6.98, 15.59], [-2.88, -0.68, 16.44], [-2.88, -5.22, 16.71], [-8.64, -3.47, 17.36], [-10.56, -9.08, 18.39], [-8.64, -10.83, 19.04], [-8.64, -6.29, 19.32], [-2.88, -1.37, 20.17], [-2.88, -7.56, 20.41], [-8.64, -3.66, 21.07], [-8.64, -9.85, 21.31], [-2.88, -4.93, 22.16], [-2.88, -0.39, 22.43], [-0.96, -2.14, 23.08], [-2.88, -7.74, 24.09], [-8.64, -5.97, 24.79], [-8.65, -10.54, 25.06], [-2.9, -4.27, 25.91], [-10.58, -9.01, 26.19], [-0.96, -1.46, 26.6], [-8.64, -7.15, 26.96], [-2.89, -0.56, 27.91], [-2.86, -5.11, 28.26], [-8.71, -3.41, 28.89], [-9.31, -10.6, 49.07], [-8.23, -7.91, 49.07], [-6.63, -7.85, 48.09], [-9.22, -9.02, 48.04], [-10.72, -10.18, 47.06], [-7.79, -9.27, 47.04], [-2.52, -0.31, 46.81], [-5.36, -8.78, 46.84], [-3.74, -1.45, 45.8], [-6.52, -9.91, 45.74], [-7.8, -11.1, 44.8], [-4.92, -10.14, 44.78], [-7.28, -8.72, 44.4], [-10.18, -9.65, 44.43], [-8.5, -9.92, 43.46], [-7.55, -7.05, 43.42], [-8.76, -8.29, 42.46], [-5.9, -7.32, 42.44], [-4.45, -9.65, 42.07], [-7.31, -10.62, 42.08], [-5.66, -10.89, 41.1], [-4.71, -0.54, 41.06], [-5.91, -9.26, 40.1], [-3.06, -0.81, 40.08], [-9.29, -10.62, 39.71], [-8.31, -7.85, 39.73], [-6.66, -8.13, 38.75], [-9.54, -8.99, 38.71], [-6.91, -6.49, 37.75], [-7.89, -9.26, 37.73], [-2.61, -0.37, 37.36], [-5.47, -8.82, 37.37], [-3.82, -1.62, 36.39], [-6.7, -9.96, 36.35], [-7.94, -11.17, 35.42], [-5.04, -10.25, 35.38], [-7.42, -8.79, 35.01], [-10.3, -9.74, 35.04], [-8.68, -9.99, 34.09], [-7.66, -7.19, 33.99], [-8.81, -8.39, 32.95], [-6.04, -7.33, 32.92], [-4.56, -9.7, 32.78], [-7.41, -10.66, 32.83], [-6.02, -10.93, 31.76], [-4.83, -0.81, 31.76], [-5.93, -9.35, 30.73], [-3.24, -0.78, 30.78], [-5.47, -6.86, 49.07], [-4.39, -4.17, 49.07], [-2.79, -4.11, 48.09], [-5.38, -5.28, 48.04], [-6.88, -6.44, 47.06], [-3.95, -5.53, 47.04], [-10.2, -7.79, 46.81], [-9.2, -5.04, 46.84], [-3.74, -8.93, 45.8], [-2.68, -6.17, 45.74], [-3.96, -7.36, 44.8], [-8.76, -6.4, 44.78], [-3.44, -4.98, 44.4], [-6.34, -5.91, 44.43], [-4.67, -6.18, 43.46], [-3.71, -3.31, 43.42], [-4.92, -4.55, 42.46], [-2.06, -3.58, 42.44], [-8.29, -5.91, 42.07], [-3.47, -6.88, 42.08], [-9.5, -7.15, 41.1], [-4.71, -8.02, 41.06], [-2.08, -5.52, 40.1], [-3.06, -8.29, 40.08], [-5.45, -6.88, 39.71], [-4.47, -4.11, 39.73], [-2.82, -4.39, 38.75], [-5.7, -5.25, 38.71], [-3.07, -2.75, 37.75], [-4.05, -5.52, 37.73], [-10.28, -7.85, 37.36], [-9.31, -5.08, 37.37], [-3.82, -9.1, 36.39], [-2.86, -6.22, 36.35], [-4.1, -7.43, 35.41], [-8.87, -6.51, 35.4], [-3.56, -5.06, 35.0], [-6.45, -6.01, 35.03], [-4.85, -6.25, 34.06], [-3.79, -3.47, 34.01], [-4.97, -4.64, 32.99], [-2.18, -3.61, 32.91], [-8.45, -5.94, 32.82], [-3.59, -6.94, 32.8], [-9.85, -7.22, 31.78], [-4.82, -8.32, 31.7], [-2.02, -5.69, 30.7], [-3.21, -8.26, 30.73], [-1.64, -3.12, 49.07], [-0.55, -0.43, 49.07], [-6.63, -0.37, 48.09], [-1.55, -1.54, 48.04], [-3.04, -2.7, 47.06], [-7.79, -1.79, 47.04], [-6.36, -4.05, 46.81], [-5.36, -1.3, 46.84], [-7.57, -5.19, 45.8], [-6.52, -2.43, 45.74], [-7.8, -3.62, 44.8], [-4.92, -2.66, 44.78], [-7.28, -1.24, 44.4], [-2.5, -2.17, 44.43], [-0.83, -2.44, 43.46], [-3.71, -10.79, 43.42], [-1.08, -0.81, 42.46], [-9.74, -11.06, 42.44], [-4.45, -2.17, 42.07], [-7.31, -3.14, 42.08], [-5.66, -3.41, 41.1], [-8.54, -4.28, 41.06], [-5.91, -1.78, 40.1], [-6.89, -4.55, 40.08], [-1.61, -3.14, 39.71], [-0.63, -0.37, 39.73], [-6.66, -0.65, 38.75], [-1.86, -1.51, 38.71], [-10.75, -10.23, 37.75], [-7.89, -1.78, 37.73], [-6.45, -4.11, 37.36], [-5.47, -1.34, 37.37], [-7.66, -5.36, 36.39], [-6.7, -2.48, 36.35], [-7.92, -3.7, 35.39], [-5.02, -2.76, 35.38], [-7.4, -1.33, 34.99], [-2.59, -2.27, 35.01], [-0.98, -2.54, 34.01], [-3.83, -10.96, 34.01], [-1.14, -0.9, 32.95], [-9.87, -11.06, 32.97], [-4.54, -2.25, 32.76], [-7.41, -3.21, 32.73], [-5.92, -3.44, 31.72], [-8.6, -4.57, 31.67], [-6.06, -1.77, 30.86], [-6.91, -4.76, 30.87]], "largest_force_eV_per_A": 0.034}, "run_times": ["structure search with the learned potential PET-MAD and D3 (224 atoms): 574 s on 16 vCPUs (AMD EPYC).", "r²SCAN+rVV10 potentials and edges of a bulk crystal in our DFT code, 2 runs (6 to 20 atoms): 6 to 7 s each on 16 vCPUs (AMD EPYC, Intel Xeon).", "HSE06 band edges of a bulk crystal in our DFT code, 2 runs (6 to 20 atoms): 8 to 18 s each on 16 vCPUs (AMD EPYC).", "r²SCAN+rVV10 relaxation of a slab in our DFT code, 3 runs (80 to 224 atoms): 66 to 622 s each on 16 vCPUs (AMD EPYC).", "r²SCAN+rVV10 single point of a slab in our DFT code, 3 runs (80 to 224 atoms): 50 to 411 s each on 16 vCPUs (AMD EPYC, Intel Xeon)."]}